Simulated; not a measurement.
{"material": "P6₃/mmc InSe(0001) on R-3m NaYS₂(0001)", "family": "junctions of semiconductors and insulators", "design": {"substrate": "NaYS2", "film": "InSe", "fit": 1}, "method": "One abrupt interface between two stoichiometric slabs in vacuum, at 0 K, with the film strained to the substrate. Indices are on the axes of each space group's standard setting. Each crystal was relaxed beforehand in r²SCAN+rVV10 in VASP. The learned potential PET-MAD ranked its faces and endings, and with D3 chose the arrangement, and but for magnetic metals and some other magnets set the film's thinning and inner displacements and each slab's far face, which DFT holds as they are. r²SCAN+rVV10 in our DFT code (PAW, 480 eV, dipole correction) relaxed up to 6 Å on each side of the interface, and the same atoms of each slab alone, for up to three pairs of endings. The values are those of the pair with the highest work of separation less the cost of its two cuts, which is the potential's less what the bare slabs gain in DFT. Band edges are those of the unstrained bulk crystals in HSE06, plus any spin–orbit shift from r²SCAN in VASP, lined up by the atoms' potentials in each slab's middle, and followed to the interface along any field there.", "check_against_measurements": {"summary": "The valence offsets were compared with published measurements on 103 pairs, whatever face was measured, and the conduction offsets on 40, many of them derived from measured gaps. They were 0.91 and 0.93 eV off (root mean square). Half of the valence offsets were within 0.38 eV, but 19 missed by over 1 eV, and the worst by 3.9 eV. Sorted afterwards, those with a face that is said to be made neutral by a partly filled plane, or with a warning of a field, did no better than predicting no change, and those with a gap of over 6 eV were about 1.2 eV off. The work and the dipole are unchecked. About a fifth of the library was added after this comparison: most of its magnets, ordered alloys and semimetals, every crystal of over 24 atoms, and those with Pr, Nd or a noble gas.", "properties": {"valence offset": {"bar": "missed, with a mean error in a change of 0.92 eV, against a bar of 0.35 and 1.76 for predicting no change", "least_change_taken_as_resolved": "0.95 eV"}, "conduction offset": {"bar": "missed, with a mean error in a change of 0.70 eV, against a bar of 0.35 and 1.42 for predicting no change", "least_change_taken_as_resolved": "0.95 eV"}}}, "known_limit": "Our DFT code often warns that a k-mesh, which is shifted off Γ, lacks the crystal's symmetry. For 107 bulk crystals with that warning, the HSE06 gaps were within 0.1 eV of VASP's. Its effect on the slabs is untested.", "warnings": ["Nothing tests how far the two crystals would react in time, or whether this interface could be grown. Other faces, endings or oxygen contents can give very different values."], "caution": "Some of these results are doubtful; see the notes after them.", "substrate": {"formula": "NaYS2", "space_group": "R-3m", "lattice_lengths_A": [3.959, 3.959, 19.667], "face": "(0001)", "cells_in_the_ending": 2, "outer_planes_before_relaxing": "Na, S₂ at 1.8 Å", "on_the_relaxed_bare_face": "each element's outermost atom lies at a depth of 0.0 Å for Na, 1.3 Å for S and 2.9 Å for Y", "hse06_gap_eV": 3.18, "r2scan_rvv10_gap_without_spin_orbit_coupling_eV": 2.63, "spin_orbit_coupling_included": true, "bare_ionisation_energy_eV": 3.83, "bare_electron_affinity_eV": 0.65}, "film": {"formula": "InSe", "space_group": "P6_3/mmc", "lattice_lengths_A": [4.026, 4.026, 16.911], "face": "(0001)", "cells_in_the_ending": 1, "outer_planes_before_relaxing": "Se, In at 1.3 Å", "on_the_relaxed_bare_face": "each element's outermost atom lies at a depth of 0.0 Å for Se and 1.3 Å for In", "note": "The lattice lengths are the unstrained crystal's, and the bare levels the strained film's.", "hse06_gap_eV": 1.12, "r2scan_rvv10_gap_without_spin_orbit_coupling_eV": 0.81, "spin_orbit_coupling_included": true, "bare_ionisation_energy_eV": 5.66, "bare_electron_affinity_eV": 4.54}, "fit": "2 cells of InSe(0001) on 2 of NaYS₂(0001), with [11-20] along [11-20], in 27.1 Å² and 48 atoms; the film is strained by −1.7% and −1.7% in the plane and +1.2% along its normal", "values": {"valence_offset_eV": -1.06, "conduction_offset_eV": -3.12, "work_of_separation_J_per_m2": 0.29, "shortest_distance_across_A": 3.14, "interface_dipole_eV": 0.77, "alignment": "staggered (type II), with the lower conduction edge in InSe and the higher valence edge in NaYS₂"}, "standard_errors": {"valence_offset_eV": 0.2, "conduction_offset_eV": 0.2, "interface_dipole_eV": 0.2}, "definitions": {"valence_offset_eV": "The film's valence edge less the substrate's.", "conduction_offset_eV": "The film's conduction edge less the substrate's.", "work_of_separation_J_per_m2": "The energy to part the interface into two relaxed slabs, with the film still strained.", "shortest_distance_across_A": "The shortest distance between an atom of the substrate and one of the film.", "interface_dipole_eV": "How far joining raises the film's levels against the substrate's, from where a common vacuum level puts them.", "standard_errors": "Rough allowances for tied endings, a field in a slab, charge in r²SCAN's bands or a semimetal's gap on the k-mesh. They aren't statistical, and leave out the method's own error."}, "search": ["the learned potential PET-MAD, with D3's dispersion, relaxed 32 placings, and has a work of separation of 0.47 J/m² for this one", "NaYS₂(0001) is made neutral by a partly filled outer plane, and ends, before relaxing and in 2 cells of its face, in Na, S₂ at 1.8 Å", "InSe ends, before relaxing and in one cell of its face, in Se, In at 1.3 Å"], "other_endings": [], "bonding": "shortest distance across 3.14 Å (Se–Na, the film's atom first); contacts within 1.17 times their covalent radii and 0.7 Å of both atoms' shortest: Se–Na 11.1 per nm² at 3.14–3.23 Å", "structure": {"cell_A": [[-1.979, 3.428, 0.0], [-5.938, -3.428, 0.0], [0.0, 0.0, 57.6]], "symbols": "Na S S Y Y S S Na Na S S Y Y S S Na Na S S Y Y S S Na Se In In Se Se In In Se Se In In Se Se In In Se Se In In Se Se In In Se", "substrate_atoms": 24, "positions_from_the_learned_potential_A": [[-3.99, -0.02, 6.98], [-5.93, -1.14, 8.39], [-2.0, -1.15, 8.33], [-1.96, 1.15, 9.85], [-3.98, -2.3, 9.91], [-3.94, 0.01, 11.39], [-0.02, -0.01, 11.39], [-1.98, -1.14, 13.16], [-5.94, -1.14, 13.16], [-3.96, -2.29, 14.93], [-1.98, 1.14, 14.93], [-0.0, 0.0, 16.44], [-3.96, 0.0, 16.44], [-1.98, -1.14, 17.96], [-5.94, -1.14, 17.96], [-1.98, 1.14, 19.72], [-3.96, -2.29, 19.72], [-3.99, -0.01, 21.45], [-5.93, -3.42, 21.45], [-5.97, -1.16, 23.02], [-1.97, -1.14, 22.96], [-2.0, 1.14, 24.44], [-3.95, -2.27, 24.48], [-3.94, 0.02, 25.96], [-6.05, -1.17, 50.62], [-4.08, -2.32, 49.31], [-4.08, -2.3, 46.52], [-6.05, -1.16, 45.22], [-4.08, -2.31, 42.06], [-6.06, -1.16, 40.76], [-6.05, -1.17, 37.97], [-4.07, -2.31, 36.66], [-6.05, -1.16, 33.5], [-4.07, -2.31, 32.21], [-4.09, -2.32, 29.42], [-6.03, -1.16, 28.06], [-2.1, -1.17, 50.62], [-2.1, 1.11, 49.31], [-2.1, 1.12, 46.52], [-2.1, -1.16, 45.22], [-2.1, 1.12, 42.06], [-2.1, -1.16, 40.76], [-2.09, -1.17, 37.97], [-2.09, 1.12, 36.66], [-2.09, -1.16, 33.5], [-2.08, 1.12, 32.22], [-2.04, 1.14, 29.42], [-2.08, -1.17, 28.12]], "relaxed_positions_A": [[-3.99, -0.02, 6.98], [-5.93, -1.14, 8.39], [-2.0, -1.15, 8.33], [-1.96, 1.15, 9.85], [-3.98, -2.3, 9.91], [-3.94, 0.01, 11.39], [-0.02, -0.01, 11.39], [-1.98, -1.14, 13.16], [-5.94, -1.14, 13.16], [-3.96, -2.29, 14.93], [-1.98, 1.14, 14.93], [0.0, 0.0, 16.44], [-3.96, 0.0, 16.44], [-1.98, -1.14, 17.96], [-5.94, -1.14, 17.96], [-1.98, 1.14, 19.72], [-3.96, -2.29, 19.72], [-3.98, -0.01, 21.5], [-5.93, -3.42, 21.49], [-5.96, -1.15, 23.03], [-1.96, -1.13, 22.99], [-1.98, 1.15, 24.51], [-3.96, -2.28, 24.54], [-3.94, 0.02, 25.89], [-6.04, -1.18, 50.59], [-4.06, -2.32, 49.28], [-4.06, -2.31, 46.49], [-6.04, -1.16, 45.19], [-4.07, -2.31, 42.03], [-6.05, -1.16, 40.73], [-6.04, -1.17, 37.94], [-4.06, -2.31, 36.63], [-6.04, -1.17, 33.48], [-4.06, -2.31, 32.17], [-4.09, -2.33, 29.38], [-6.04, -1.17, 28.04], [-2.08, -1.18, 50.59], [-2.09, 1.11, 49.28], [-2.08, 1.12, 46.49], [-2.08, -1.16, 45.19], [-2.09, 1.12, 42.03], [-2.09, -1.16, 40.73], [-2.08, -1.17, 37.94], [-2.08, 1.12, 36.63], [-2.08, -1.17, 33.48], [-2.08, 1.12, 32.18], [-2.04, 1.14, 29.39], [-2.08, -1.17, 28.12]], "largest_force_eV_per_A": 0.012}, "notes_on_the_results": {"warnings": ["NaYS₂'s bare levels, and so the dipole, are those of its partly filled plane, and may be far from a real surface's. So may the line-up, where the crystals hardly bond.", "In r²SCAN's narrower gaps the two crystals' bands overlap, so charge that passes between them may make the offsets too small."]}, "run_times": ["structure search with the learned potential PET-MAD and D3 (48 atoms): 92 s on 16 vCPUs (AMD EPYC).", "r²SCAN+rVV10 potentials and edges of a bulk crystal in our DFT code, 2 runs (4 to 8 atoms): 6 to 8 s each on 16 vCPUs (AMD EPYC, Intel Xeon).", "HSE06 band edges of a bulk crystal in our DFT code, 2 runs (4 to 8 atoms): 6 to 14 s each on 16 vCPUs (AMD EPYC, Intel Xeon).", "r²SCAN+rVV10 relaxation of a slab in our DFT code, 3 runs (24 to 48 atoms): 22 to 127 s each on 16 vCPUs (Intel Xeon).", "r²SCAN+rVV10 single point of a slab in our DFT code, 3 runs (24 to 48 atoms): 17 to 79 s each on 16 vCPUs (Intel Xeon)."]}